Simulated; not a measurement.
{"subject": "Segregation of Mg to the Σ3 (112)[1-10] symmetric tilt boundary of Rh (fcc)", "series": ["Guests at the Σ3 (112)[1-10] symmetric tilt boundary of Rh (fcc), in which the guest changes", "Mg at the grain boundaries of Rh (fcc), in which the boundary changes", "Mg at the Σ3 (112)[1-10] symmetric tilt boundary of fcc metals, in which the host changes"], "method": "Plane-wave PAW r²SCAN, at a cutoff of 450 eV, with no spin–orbit coupling, zero-point energy or entropy. The periodic cell has 128 sites and one guest for every 0.71 nm² of the boundary, 8.5 Å from its images. Its size is fixed, and its second boundary, whose atoms are held, is 12.6 Å away. The learned potential PET-MAD proposed forms at the boundary from 20 starts. r²SCAN relaxed 5 of those forms, mostly the likeliest to be lowest. The perfect crystal, in a cell of 108 sites, was searched likewise. The starts had the guest both on sites and in holes, and an atom that it replaces goes to the perfect crystal. A guest beside a vacancy wasn't tried, and a large one may lie lower there. Relaxations ran to 0.015 eV/Å, looser than the program's default, on 5 k-points with a Gaussian smearing of 0.25 eV. Each energy is a single point on 33 k-points, at a smearing of 0.15 eV, with a search for lower electronic states, extrapolated to no smearing. In those the program solves a few k-points and interpolates to the rest, which isn't its default, and the search's trials take a coarser mesh. The other cells' meshes are about as dense. The other methods are such single points on r²SCAN's lowest structures, scaled to their own volume of Rh: PBEsol (360 eV, lengths × 0.9943) and RPBE (360 eV, lengths × 1.0142). Neighbours are an element's atoms up to 1.25 times as far as its nearest. A segregation energy is a form's energy less that of the guest's lowest form in the perfect crystal, so a negative one means that the boundary binds it. Whether the guest would dissolve or precipitate isn't tested.", "known_errors": "In our tests on 14 cases in metals, twice the area moved the lowest segregation energy by 0.04 eV on average (6% of the mean size, and at most 0.20 eV), and the change in the work of separation by 0.05 eV on average (5% of the mean size, and at most 0.39 eV). Harder searches on other potentials found a form over 0.05 eV lower, in the bulk or at the boundary, in none of 40 random cases, and on the faces in 1 of 40.", "lab_check": "This sort missed its lab check, of segregation energies in metals. Differences between guests' enthalpies in one metal were off by 0.43 eV, or 139% of their measured size. The median of three of our higher-energy boundaries stood for a polycrystal. Ours is the lowest site's energy at 0 K, while a measurement is made hot, and averages over many sites.", "clean_boundary": {"method": "r²SCAN", "crystal": "fcc", "sigma": 3, "disorientation_deg": 60.0, "energy_J_m2": 0.969, "excess_volume_A": 0.21, "work_of_separation_J_m2": 4.25, "roomiest_hole_radius_A": 2.03, "roomiest_hole_radius_in_the_bulk_A": 1.9, "repeat_in_coincidence_cells": 1, "found_by": "A search of 2,551 trials on interatomic potentials, ranked by the learned PET-MAD, varied the grains' slide, the boundary's number of atoms and its repeat, at the crystal's composition. r²SCAN relaxed the lowest candidates, and this is the lowest of those that ended soundly, or the simplest that ties with it."}, "in_the_perfect_crystal": [{"form": "in place of Rh", "r²SCAN": {"site_without_the_guest": {"neighbours": "12 Rh at a mean 2.69 Å", "Voronoi_volume_A3": 13.7}, "guest_to_neighbours_A": {"Rh": [2.7, 2.7, 2.7, 2.7, 2.7, 2.7, 2.7, 2.7, 2.7, 2.7, 2.7, 2.7]}, "guest_Voronoi_volume_A3": 14.0, "largest_move_of_the_host_A": 0.02, "guest_Bader_charge_e": 1.62}}], "at_the_boundary": [{"form": "in place of Rh, 2.0 Å from the plane (the roomiest site)", "such_places_per_nm2": 11.31, "r²SCAN": {"site_without_the_guest": {"neighbours": "11 Rh at a mean 2.70 Å", "Voronoi_volume_A3": 14.8}, "guest_to_neighbours_A": {"Rh": [2.64, 2.7, 2.71, 2.71, 2.72, 2.72, 2.73, 2.73, 2.88, 2.88, 2.94]}, "guest_Voronoi_volume_A3": 15.7, "largest_move_of_the_host_A": 0.17, "guest_Bader_charge_e": 1.61, "segregation_energy_eV": -0.17}}, {"form": "in place of Rh, 3.6 Å from the plane", "such_places_per_nm2": 11.31, "r²SCAN": {"site_without_the_guest": {"neighbours": "12 Rh at a mean 2.69 Å", "Voronoi_volume_A3": 13.7}, "guest_to_neighbours_A": {"Rh": [2.67, 2.67, 2.67, 2.68, 2.69, 2.7, 2.7, 2.72, 2.72, 2.73, 2.73, 2.79]}, "guest_Voronoi_volume_A3": 14.0, "largest_move_of_the_host_A": 0.04, "guest_Bader_charge_e": 1.61, "segregation_energy_eV": -0.07}}, {"form": "in place of Rh, 0.5 Å from the plane", "such_places_per_nm2": 11.31, "r²SCAN": {"site_without_the_guest": {"neighbours": "10 Rh at a mean 2.65 Å", "Voronoi_volume_A3": 14.6}, "guest_to_neighbours_A": {"Rh": [2.59, 2.59, 2.67, 2.67, 2.7, 2.7, 2.72, 2.72, 2.76, 2.77]}, "guest_Voronoi_volume_A3": 15.2, "largest_move_of_the_host_A": 0.1, "guest_Bader_charge_e": 1.6, "segregation_energy_eV": -0.04}}, {"form": "in place of Rh, 1.4 Å from the plane", "such_places_per_nm2": 11.31, "r²SCAN": {"site_without_the_guest": {"neighbours": "11 Rh at a mean 2.65 Å", "Voronoi_volume_A3": 13.8}, "guest_to_neighbours_A": {"Rh": [2.61, 2.61, 2.63, 2.63, 2.67, 2.7, 2.7, 2.71, 2.71, 2.73, 2.74]}, "guest_Voronoi_volume_A3": 14.3, "largest_move_of_the_host_A": 0.06, "guest_Bader_charge_e": 1.6, "segregation_energy_eV": 0.02}}, {"form": "in place of Rh, 2.8 Å from the plane (the tightest site)", "such_places_per_nm2": 11.31, "r²SCAN": {"site_without_the_guest": {"neighbours": "12 Rh at a mean 2.68 Å", "Voronoi_volume_A3": 13.6}, "guest_to_neighbours_A": {"Rh": [2.65, 2.66, 2.68, 2.68, 2.69, 2.69, 2.71, 2.71, 2.71, 2.71, 2.72, 2.72]}, "guest_Voronoi_volume_A3": 13.8, "largest_move_of_the_host_A": 0.03, "guest_Bader_charge_e": 1.61, "segregation_energy_eV": 0.11}}], "lowest_form": {"segregation_energy_eV": {"r²SCAN": -0.17, "PBEsol": -0.23, "RPBE": -0.2}, "agreement": "The methods agree on the sign. In r²SCAN, PBEsol and RPBE the boundary binds the guest. They span 0.06 eV, or 26% of the largest."}, "cohesion": {"method": "The cell is parted at the weakest cut that was found for the clean boundary (others may be as weak) by 13 Å of vacuum, with a dipole correction, and relaxed. The change in the work of separation is the guest's energy on the faces less that in its lowest form at the boundary (Rice and Wang's measure), so a positive one strengthens it and a negative one embrittles it. This is ideal brittle parting, with no plasticity, and it matters only as far as the guest gathers there. r²SCAN relaxed 4 of the potential's forms on the faces.", "lab_check": "This sort passed its lab check, of the sign of a guest's effect on cohesion in metals. Most of those measurements are loose, and the size of the change is unchecked.", "with_the_guest_in_its_lowest_form_on_or_just_under_either_face": {"form": "added, 0.9 Å beyond the outermost plane of a face", "r²SCAN": {"guest_to_neighbours_A": {"Rh": [2.65, 2.65, 2.72, 2.75, 2.75]}, "largest_move_of_the_host_A": 0.05, "guest_Bader_charge_e": 1.43, "change_in_work_function_eV": -0.59, "segregation_energy_eV": -0.93}, "change_in_work_of_separation_eV_per_guest": {"r²SCAN": -0.76, "PBEsol": -0.95, "RPBE": -0.51}, "at_this_coverage": {"r²SCAN": {"J_m2": -0.17, "percent_of_the_clean_work": -4.0}}, "agreement": "The methods agree on the sign. In r²SCAN, PBEsol and RPBE it lowers the work of separation of the boundary. They span 0.44 eV, or 46% of the largest."}, "with_the_guest_left_where_that_cut_finds_it": {"form": "in place of Rh, 1.1 Å beneath the outermost plane of a face, though open to the vacuum", "r²SCAN": {"site_without_the_guest": {"neighbours": "10 Rh at a mean 2.69 Å"}, "guest_to_neighbours_A": {"Rh": [2.63, 2.7, 2.7, 2.74, 2.74, 2.78, 2.78, 2.92, 2.95, 2.95]}, "largest_move_of_the_host_A": 0.16, "guest_Bader_charge_e": 1.58, "change_in_work_function_eV": -0.05, "segregation_energy_eV": -0.4}, "change_in_work_of_separation_eV_per_guest": {"r²SCAN": -0.23, "PBEsol": -0.23, "RPBE": -0.13}, "at_this_coverage": {"r²SCAN": {"J_m2": -0.05, "percent_of_the_clean_work": -1.2}}, "agreement": "The methods agree on the sign. In r²SCAN, PBEsol and RPBE it lowers the work of this parting, which isn't the easiest. They span 0.10 eV, or 43% of the largest."}}, "structure": {"about": "The lowest form at the boundary, relaxed in r²SCAN, in Å, from the guest outwards. The boundary is normal to z.", "cell": [[5.375, 6.583, 0.0], [-5.375, 6.583, 0.0], [0.0, 0.0, 25.238]], "atoms": "Mg 0.00 0.00 0.00; Rh 0.00 2.29 1.32; Rh -1.35 2.11 -1.03; Rh 1.35 2.11 -1.03; Rh 0.00 -1.30 2.38; Rh 1.36 -2.32 0.42; Rh -1.36 -2.32 0.42; Rh 2.72 -0.08 -0.20; Rh -2.72 -0.08 -0.20; Rh -1.34 -0.10 -2.55; Rh 1.34 -0.10 -2.55; Rh 0.00 -2.28 -1.86; Rh 1.33 0.91 3.10; Rh -1.33 0.91 3.10; Rh 2.67 2.15 1.26; Rh -2.67 2.15 1.26; Rh 2.68 -1.21 2.33; Rh -2.68 -1.21 2.33; Rh 0.00 2.08 -3.35; Rh 2.67 -2.27 -1.87; Rh -2.67 -2.27 -1.87; Rh 1.36 4.29 0.41; Rh -1.36 4.29 0.41; Rh 0.00 -4.42 1.26; Rh 0.00 4.30 -1.87; Rh -4.03 -0.10 -2.56; Rh 4.03 -0.10 -2.56; Rh -2.69 2.08 -3.36; Rh 2.69 2.08 -3.36; Rh 1.35 -4.49 -1.03; Rh -1.35 -4.49 -1.03; Rh 0.00 -0.11 -4.87; Rh 0.00 3.15 3.81; Rh -1.34 -2.31 -4.18; Rh 1.34 -2.31 -4.18; Rh 1.35 -1.27 4.63; Rh -1.35 -1.27 4.63; Rh 0.00 -3.47 3.82; Rh 4.03 0.92 3.11; Rh -4.03 0.92 3.11; Rh 0.00 0.94 5.42; Rh 2.69 -0.11 -4.89; Rh -2.69 -0.11 -4.89; Rh 2.68 3.14 3.77; Rh -2.68 3.14 3.77; Rh 0.00 -4.50 -3.36; Rh 0.00 5.37 2.33; Rh -1.34 4.27 -4.17; Rh 1.35 4.27 -4.17; Rh 2.69 0.94 5.42; Rh -2.69 0.94 5.42; Rh -1.34 2.07 -5.68; Rh 1.34 2.08 -5.68; Rh 4.03 -1.26 4.61; Rh -4.03 -1.26 4.61; Rh 0.00 6.51 -0.17; Rh 0.00 -2.32 -6.50; Rh -1.35 3.13 6.14; Rh 1.35 3.13 6.14; Rh 0.00 -1.26 6.95; Rh -1.35 -3.45 6.14; Rh 1.35 -3.45 6.14; Rh -1.34 -0.14 -7.19; Rh 1.34 -0.14 -7.19; Rh -1.34 -4.50 -5.68; Rh 1.34 -4.50 -5.69; Rh -2.69 -2.32 -6.50; Rh 2.69 -2.32 -6.50; Rh -2.69 -1.26 6.95; Rh 2.69 -1.26 6.95; Rh 0.00 4.26 -6.50; Rh 0.00 -5.64 5.42; Rh -1.34 0.94 7.74; Rh 1.34 0.94 7.74; Rh 0.00 6.48 -4.88; Rh -4.03 -0.14 -7.18; Rh 4.03 -0.14 -7.18; Rh 0.00 2.06 -8.02; Rh -2.68 2.07 -8.02; Rh 2.69 2.07 -8.02; Rh 0.00 5.33 6.94; Rh -4.03 0.94 7.74; Rh 4.03 0.94 7.74; Rh 0.00 3.14 8.46; Rh 0.00 -3.44 8.46; Rh 0.00 -4.52 -8.02; Rh -1.34 -2.35 -8.86; Rh 1.35 -2.35 -8.86; Rh 2.69 3.14 8.46; Rh -2.69 3.14 8.47; Rh -1.34 -1.25 9.26; Rh 1.34 -1.25 9.26; Rh 0.00 -0.13 -9.48; Rh -2.69 -0.13 -9.48; Rh 2.69 -0.13 -9.48; Rh -1.34 4.23 -8.86; Rh 1.35 4.23 -8.86; Rh 0.00 0.94 10.07; Rh -4.03 -1.25 9.26; Rh 4.03 -1.25 9.26; Rh 2.69 0.94 10.07; Rh -2.69 0.94 10.07; Rh -1.34 2.00 -10.30; Rh 1.35 2.00 -10.30; Rh -1.34 3.13 10.77; Rh 1.34 3.13 10.77; Rh -1.34 -4.59 -10.30; Rh 1.35 -4.59 -10.30; Rh -1.34 -3.45 10.77; Rh 1.34 -3.45 10.77; Rh 0.00 6.45 -9.48; Rh -1.34 -1.30 -11.36; Rh 1.35 -1.30 -11.36; Rh 0.00 -5.64 10.07; Rh 0.00 -1.24 11.59; Rh -2.69 -1.24 11.60; Rh 2.69 -1.24 11.60; Rh -4.03 -1.30 -11.36; Rh 4.03 -1.30 -11.36; Rh -1.34 0.94 12.44; Rh 1.35 0.94 12.44; Rh 0.00 3.16 -12.18; Rh 0.00 -3.42 -12.18; Rh 0.00 5.35 11.59; Rh -2.69 3.16 -12.18; Rh 2.69 3.16 -12.18; Rh -4.03 0.94 12.44; Rh 4.03 0.94 12.44"}, "run_times": ["relaxations with the learned potential PET-MAD, which propose the guest's sites, 3 runs (108 to 128 atoms): 161 to 235 s each on 16 vCPUs (AMD EPYC).", "r²SCAN relaxation, 10 runs (108 to 128 atoms): 100 to 677 s each on 8 vCPUs (AMD EPYC, Intel Xeon).", "r²SCAN single point, with a search for lower electronic states, in the DFT code, 2 runs (108 to 128 atoms): 33 to 144 s each on one H200.", "r²SCAN single point, with a search for lower electronic states, in the DFT code, 7 runs (108 to 128 atoms): 465 to 1,054 s each on 16 vCPUs (AMD EPYC, Intel Xeon).", "PBEsol stresses of the perfect crystal, for its lattice, in the DFT code (1 atoms): 6 s on 16 vCPUs (AMD EPYC).", "PBEsol single point, with a search for lower electronic states, in the DFT code, 2 runs (108 atoms): 144 to 258 s each on 8 vCPUs (AMD EPYC).", "RPBE stresses of the perfect crystal, for its lattice, in the DFT code (1 atoms): 5 s on 16 vCPUs (AMD EPYC).", "RPBE single point, with a search for lower electronic states, in the DFT code, 2 runs (108 atoms): 247 to 452 s each on 8 vCPUs (AMD EPYC).", "PBEsol single point, with a search for lower electronic states, in the DFT code, 2 runs (128 atoms): 486 to 897 s each on 16 vCPUs (AMD EPYC).", "PBEsol single point, with a search for lower electronic states, in the DFT code (128 atoms): 25 s on one H200.", "RPBE single point, with a search for lower electronic states, in the DFT code, 2 runs (128 atoms): 351 to 710 s each on 16 vCPUs (Intel Xeon).", "RPBE single point, with a search for lower electronic states, in the DFT code (128 atoms): 21 s on one H200.", "r²SCAN relaxation, 6 runs (128 to 129 atoms): 321 to 625 s each on 16 vCPUs (AMD EPYC, AMD EPYC 9755, Intel Xeon).", "r²SCAN single point, with a search for lower electronic states, in the DFT code, 3 runs (128 to 129 atoms): 185 to 234 s each on one H100.", "PBEsol single point, with a search for lower electronic states, in the DFT code, 2 runs (128 to 129 atoms): 32 to 37 s each on one H100.", "RPBE single point, with a search for lower electronic states, in the DFT code, 2 runs (128 to 129 atoms): 30 to 34 s each on one H100."]}